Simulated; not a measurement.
{"series": "Local modes of C_i(+1) across hosts", "what_changes": "the host", "about": "These values are gathered from the members' own records, and the series may have further members that aren't given here. A pair of members is compared in the methods that have both. The methods disagree on it if two put it in opposite orders, each by more than any stated margin, and it's otherwise too close to tell if one is within that margin. Signs are counted likewise. A percentage is null where the mean size is within the margin. Agreement between methods doesn't show that they're right.", "quantities": [{"quantity": "the harmonic wavenumber of the highest local vibrational mode of the defect's light atoms and their neighbours, in cm⁻¹", "methods_and_checks": ["Plane-wave PAW DFT in VASP, by finite displacements, in cells of 64 to 224 sites. Each method relaxes the defect itself, on one fixed lattice. A mode counts as local only outside the host's phonon bands, so a defect with none may still vibrate faster than one whose mode lies in a gap between them. Another method's value is for the mode that is highest in r²SCAN, though it may not be that method's own highest. It's r²SCAN's value times their ratio, which may be from a smaller cell or fewer k-points. A small v is a vacancy. For modes of heavier atoms, r²SCAN passed a check against 45 measured lines in semiconductors, with none in an oxide. It found no mode for one. Its harmonic values of the rest were 2.0% off on average and 9% at worst, and its changes between defects in one host were 8% off, with the right sign in 269 of the 270 that were over 3%. HSE06 was about 2% off, and PBEsol and RPBE 3 to 4% too low."], "members": [{"member": "3C-SiC", "note": "In r²SCAN it lies 64% above the host's phonon bands. The light atom with the largest share is C (50%), which is nearest to C at 1.31 Å and Si at 1.82 Å.", "r²SCAN": 1587.0, "HSE06": 1629.0, "PBEsol": 1562.0, "RPBE": 1556.0}, {"member": "SiGe, ordered as zinc blende (the real alloy is random)", "note": "In r²SCAN it lies 112% above the host's phonon bands. The light atom with the largest share is C (82%), which is nearest to Si at 1.84 Å and Si at 1.84 Å.", "r²SCAN": 882.0, "HSE06": 878.0, "PBEsol": 898.0, "RPBE": 892.0}, {"member": "diamond", "note": "In r²SCAN it lies 41% above the host's phonon bands. The light atom with the largest share is C (50%), which is nearest to C at 1.28 Å and C at 1.41 Å. It probably has at least one mode outside the host's bands that wasn't calculated, and so isn't listed.", "r²SCAN": 1904.0, "HSE06": 1918.0, "PBEsol": 1861.0, "RPBE": 1869.0}, {"member": "germanium", "note": "In r²SCAN it lies 154% above the host's phonon bands. The light atom with the largest share is C (90%), which is nearest to Ge at 1.85 Å and Ge at 1.94 Å.", "r²SCAN": 753.0, "HSE06": 771.0, "PBEsol": 732.0, "RPBE": 734.0}, {"member": "monoclinic HfO₂", "note": "In r²SCAN it lies 23% above the host's phonon bands. The light atom with the largest share is C (70%), which is nearest to O at 1.42 Å and O at 1.43 Å.", "r²SCAN": 1013.0, "HSE06": 1059.0, "PBEsol": 1009.0, "RPBE": 995.0}, {"member": "silicon", "note": "In r²SCAN it lies 69% above the host's phonon bands. The light atom with the largest share is C (73%), which is nearest to Si at 1.77 Å and Si at 1.85 Å.", "r²SCAN": 876.0, "HSE06": 892.0, "PBEsol": 848.0, "RPBE": 850.0}, {"member": "wurtzite AlN", "note": "In r²SCAN it lies 96% above the host's phonon bands. The light atom with the largest share is C (52%), which is nearest to N at 1.24 Å and Al at 1.95 Å.", "r²SCAN": 1756.0, "HSE06": 1820.0, "PBEsol": 1721.0, "RPBE": 1713.0}, {"member": "zinc-blende GaAs", "note": "In r²SCAN it lies 166% above the host's phonon bands. The light atom with the largest share is C (90%), which is nearest to Ga at 1.89 Å and As at 1.92 Å.", "r²SCAN": 759.0, "HSE06": 770.0, "PBEsol": 735.0, "RPBE": 737.0}, {"member": "β-Si₃N₄", "note": "In r²SCAN it lies 23% above the host's phonon bands. The light atom with the largest share is C (60%), which is nearest to N at 1.36 Å and N at 1.53 Å.", "r²SCAN": 1375.0, "HSE06": 1398.0, "PBEsol": 1349.0, "RPBE": 1343.0}], "agreement": {"margin": 10.0, "all methods": {"on_each_member's_sign": {"agree": 9, "disagree": 0}, "on_each_pair's_order": {"agree": 34, "disagree": 1, "too_close_to_tell": 1}}, "HSE06 against r²SCAN": {"on_each_member's_sign": {"agree": 9, "disagree": 0}, "on_each_pair's_order": {"agree": 34, "disagree": 0, "too_close_to_tell": 2}, "mean_difference": 25.6, "mean_absolute_difference_as_percent_of_the_mean_size": 2.2, "mean_absolute_difference_in_changes_between_members_as_percent_of_their_mean_size": 4.6}, "PBEsol against r²SCAN": {"on_each_member's_sign": {"agree": 9, "disagree": 0}, "on_each_pair's_order": {"agree": 34, "disagree": 0, "too_close_to_tell": 2}, "mean_difference": -21.1, "mean_absolute_difference_as_percent_of_the_mean_size": 2.0, "mean_absolute_difference_in_changes_between_members_as_percent_of_their_mean_size": 3.6}, "RPBE against r²SCAN": {"on_each_member's_sign": {"agree": 9, "disagree": 0}, "on_each_pair's_order": {"agree": 34, "disagree": 0, "too_close_to_tell": 2}, "mean_difference": -24.0, "mean_absolute_difference_as_percent_of_the_mean_size": 2.2, "mean_absolute_difference_in_changes_between_members_as_percent_of_their_mean_size": 3.1}}}]}